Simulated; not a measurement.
{"material": "Pnma LaYO₃(100) on I-42d CdSnAs₂(110)", "family": "junctions of semiconductors and insulators", "design": {"substrate": "CdSnAs2", "film": "LaYO3", "fit": 1}, "method": "One abrupt interface between two stoichiometric slabs in vacuum, at 0 K, with the film strained to the substrate. Indices are on the axes of each space group's standard setting. Each crystal was relaxed beforehand in r²SCAN+rVV10 in VASP. The learned potential PET-MAD ranked its faces and endings, and with D3 chose the arrangement, and but for magnetic metals and some other magnets set the film's thinning and inner displacements and each slab's far face, which DFT holds as they are. r²SCAN+rVV10 in our DFT code (PAW, 480 eV, dipole correction) relaxed up to 6 Å on each side of the interface, and the same atoms of each slab alone, for up to three pairs of endings. The values are those of the pair with the highest work of separation less the cost of its two cuts, which is the potential's less what the bare slabs gain in DFT. Band edges are those of the unstrained bulk crystals in HSE06, plus any spin–orbit shift from r²SCAN in VASP, lined up by the atoms' potentials in each slab's middle, and followed to the interface along any field there.", "check_against_measurements": {"summary": "The valence offsets were compared with published measurements on 103 pairs, whatever face was measured, and the conduction offsets on 40, many of them derived from measured gaps. They were 0.91 and 0.93 eV off (root mean square). Half of the valence offsets were within 0.38 eV, but 19 missed by over 1 eV, and the worst by 3.9 eV. Sorted afterwards, those with a face that is said to be made neutral by a partly filled plane, or with a warning of a field, did no better than predicting no change, and those with a gap of over 6 eV were about 1.2 eV off. The work and the dipole are unchecked. About a fifth of the library was added after this comparison: most of its magnets, ordered alloys and semimetals, every crystal of over 24 atoms, and those with Pr, Nd or a noble gas.", "properties": {"valence offset": {"bar": "missed, with a mean error in a change of 0.92 eV, against a bar of 0.35 and 1.76 for predicting no change", "least_change_taken_as_resolved": "0.95 eV"}, "conduction offset": {"bar": "missed, with a mean error in a change of 0.70 eV, against a bar of 0.35 and 1.42 for predicting no change", "least_change_taken_as_resolved": "0.95 eV"}}}, "known_limit": "Our DFT code often warns that a k-mesh, which is shifted off Γ, lacks the crystal's symmetry. For 107 bulk crystals with that warning, the HSE06 gaps were within 0.1 eV of VASP's. Its effect on the slabs is untested.", "warnings": ["Nothing tests how far the two crystals would react in time, or whether this interface could be grown. Other faces, endings or oxygen contents can give very different values."], "caution": "Some of these results are doubtful; see the notes after them.", "substrate": {"formula": "CdSnAs2", "space_group": "I-42d", "lattice_lengths_A": [6.121, 6.121, 11.989], "face": "(110)", "cells_in_the_ending": 1, "outer_planes_before_relaxing": "CdSnAs₂, CdSnAs₂ at 2.2 Å", "on_the_relaxed_bare_face": "each element's outermost atom lies at a depth of 0.0 Å for As, 0.9 Å for Cd and 0.9 Å for Sn", "hse06_gap_eV": 0.19, "r2scan_rvv10_gap_without_spin_orbit_coupling_eV": 0.05, "spin_orbit_coupling_included": true, "bare_ionisation_energy_eV": 5.1, "bare_electron_affinity_eV": 4.91}, "film": {"formula": "LaYO3", "space_group": "Pnma", "lattice_lengths_A": [6.075, 8.487, 5.868], "face": "(100)", "cells_in_the_ending": 1, "outer_planes_before_relaxing": "O₂, LaO at 0.8 Å, Y₂ at 1.2 Å, LaO at 1.5 Å", "on_the_relaxed_bare_face": "each element's outermost atom lies at a depth of 0.0 Å for O, 0.7 Å for La and 0.8 Å for Y", "note": "The lattice lengths are the unstrained crystal's, and the bare levels the strained film's.", "hse06_gap_eV": 6.36, "r2scan_rvv10_gap_without_spin_orbit_coupling_eV": 4.99, "spin_orbit_coupling_included": true, "bare_ionisation_energy_eV": 6.47, "bare_electron_affinity_eV": 0.12}, "fit": "2 cells of LaYO₃(100) on 2 of CdSnAs₂(110), with [010] along [1-10], in 103.8 Å² and 208 atoms; the film is strained by +2.2% and +2.0% in the plane and −1.5% along its normal", "values": {"valence_offset_eV": -2.5, "conduction_offset_eV": 3.66, "work_of_separation_J_per_m2": 1.24, "shortest_distance_across_A": 2.04, "interface_dipole_eV": -1.13, "alignment": "straddling (type I), with the lower conduction edge in CdSnAs₂ and the higher valence edge in CdSnAs₂"}, "standard_errors": {}, "definitions": {"valence_offset_eV": "The film's valence edge less the substrate's.", "conduction_offset_eV": "The film's conduction edge less the substrate's.", "work_of_separation_J_per_m2": "The energy to part the interface into two relaxed slabs, with the film still strained.", "shortest_distance_across_A": "The shortest distance between an atom of the substrate and one of the film.", "interface_dipole_eV": "How far joining raises the film's levels against the substrate's, from where a common vacuum level puts them."}, "search": ["the learned potential PET-MAD, with D3's dispersion, relaxed 32 placings, and has a work of separation of 1.27 J/m² for this one", "CdSnAs₂ ends, before relaxing and in one cell of its face, in CdSnAs₂, CdSnAs₂ at 2.2 Å", "LaYO₃ ends, before relaxing and in one cell of its face, in O₂, LaO at 0.8 Å, Y₂ at 1.2 Å, LaO at 1.5 Å"], "other_endings": [], "bonding": "shortest distance across 2.04 Å (O–Sn, the film's atom first); contacts within 1.17 times their covalent radii and 0.7 Å of both atoms' shortest: O–Sn 1.9 per nm² at 2.04 Å, O–Cd 1.9 per nm² at 2.25 Å, La–As 3.9 per nm² at 3.10–3.44 Å, Y–As 4.8 per nm² at 3.37–3.59 Å", "structure": {"cell_A": [[5.067, 7.018, 0.0], [-9.72, 7.018, 0.0], [0.0, 0.0, 53.76]], "symbols": "As Cd Sn As As Cd Sn As As Cd Sn As As Cd Sn As As Cd Sn As As Cd Sn As As Cd Sn As As Cd Sn As As Cd Sn As As Cd Sn As As Cd Sn As As Cd Sn As As Cd Sn As As Cd Sn As As Cd Sn As As Cd Sn As As Cd Sn As As Cd Sn As As Cd Sn As As Cd Sn As As Cd Sn As As Cd Sn As O O O La Y Y La O O O O O O La Y Y La O O O O O O La Y Y La O O O O O O La Y Y La O O O O O O La Y Y La O O O O O O La Y Y La O O O O O O La Y Y La O O O O O O La Y Y La O O O O O O La Y Y La O O O O O O La Y Y La O O O O O O La Y Y La O O O O O O La Y Y La O O O", "substrate_atoms": 88, "positions_from_the_learned_potential_A": [[2.46, 6.3, 6.71], [2.22, 3.85, 7.56], [-2.75, 7.2, 7.57], [-0.15, 2.71, 6.98], [-1.07, 6.18, 9.26], [1.46, 6.98, 9.09], [-1.19, 3.55, 9.22], [-5.97, 9.63, 9.3], [0.03, 2.66, 11.39], [-2.34, 7.03, 11.44], [2.51, 3.5, 11.42], [2.56, 6.13, 11.4], [-5.98, 9.63, 13.55], [-1.16, 3.51, 13.57], [1.37, 7.02, 13.57], [-1.1, 6.16, 13.59], [2.6, 6.16, 15.72], [-7.19, 10.53, 15.74], [-2.33, 7.02, 15.74], [0.04, 2.62, 15.76], [-1.12, 6.13, 17.88], [1.37, 7.02, 17.9], [-1.16, 3.51, 17.9], [-5.96, 9.67, 17.92], [0.06, 2.65, 20.05], [-2.33, 7.02, 20.07], [-7.19, 10.53, 20.07], [2.57, 6.13, 20.09], [-5.98, 9.63, 22.21], [-1.16, 3.51, 22.23], [1.37, 7.02, 22.23], [-1.1, 6.16, 22.25], [2.62, 6.13, 24.36], [-7.19, 10.51, 24.38], [-2.33, 7.01, 24.39], [0.03, 2.65, 24.43], [-1.13, 6.18, 26.56], [1.42, 6.94, 26.54], [-1.18, 3.55, 26.58], [-5.94, 9.58, 26.52], [0.04, 2.78, 28.78], [4.81, 6.99, 28.55], [2.56, 3.69, 28.52], [2.26, 6.22, 28.88], [-4.93, 6.3, 6.71], [-5.17, 3.85, 7.56], [4.64, 7.2, 7.57], [-2.48, 9.73, 6.98], [-8.47, 6.18, 9.26], [-5.93, 6.98, 9.09], [-3.52, 10.57, 9.22], [1.42, 9.63, 9.3], [-2.3, 9.68, 11.39], [-0.01, 0.01, 11.44], [0.19, 10.52, 11.42], [-4.84, 6.13, 11.4], [1.41, 9.63, 13.55], [-3.49, 10.53, 13.57], [-6.02, 7.02, 13.57], [-8.49, 6.16, 13.59], [-4.8, 6.16, 15.72], [-4.86, 3.51, 15.74], [-9.72, 7.02, 15.74], [-2.29, 9.63, 15.76], [-3.45, 13.14, 17.88], [-6.02, 7.02, 17.9], [-3.49, 10.53, 17.9], [-3.63, 2.65, 17.92], [-2.26, 9.67, 20.05], [-4.65, 14.04, 20.07], [-4.86, 3.51, 20.07], [-4.82, 6.13, 20.09], [1.41, 9.63, 22.21], [-3.49, 10.53, 22.23], [-6.02, 7.02, 22.23], [-8.49, 6.16, 22.25], [-4.81, 6.17, 24.41], [-4.82, 3.53, 24.39], [0.0, 0.03, 24.38], [-2.23, 9.64, 24.36], [-3.47, 13.16, 26.53], [-6.0, 6.93, 26.65], [-3.5, 10.54, 26.45], [1.45, 9.6, 26.54], [-2.46, 9.87, 28.73], [-2.52, 7.13, 28.57], [0.09, 10.55, 28.55], [-5.04, 6.12, 28.96], [0.61, 4.71, 47.05], [-1.75, 1.44, 47.05], [-7.96, 8.41, 46.59], [-3.46, 10.5, 46.37], [-0.13, 0.21, 46.23], [2.29, 3.55, 46.23], [-1.27, 3.58, 46.18], [3.24, 5.66, 46.02], [-5.47, 10.09, 45.1], [-3.7, 12.53, 45.1], [1.28, 3.71, 44.37], [-0.59, 1.1, 44.37], [-6.67, 7.48, 43.73], [-5.82, 12.21, 43.63], [-7.33, 5.3, 43.33], [-4.82, 8.79, 43.33], [1.17, 1.81, 43.0], [1.93, 6.61, 43.09], [-5.89, 10.35, 42.14], [-4.08, 12.87, 42.14], [0.66, 4.1, 41.47], [-1.14, 1.58, 41.48], [-7.85, 8.34, 40.67], [-3.59, 10.6, 40.59], [5.05, 7.03, 40.31], [2.51, 3.52, 40.32], [-1.1, 3.47, 40.04], [3.16, 5.73, 39.96], [-5.36, 9.96, 39.16], [-3.56, 12.48, 39.15], [1.21, 3.71, 38.48], [-0.6, 1.19, 38.48], [-6.67, 7.48, 37.68], [-5.86, 12.24, 37.6], [-2.24, 12.29, 37.33], [-4.78, 8.79, 37.33], [1.17, 1.82, 37.05], [1.97, 6.58, 36.97], [-5.89, 10.35, 36.16], [-4.08, 12.87, 36.16], [0.66, 4.1, 35.49], [-1.14, 1.58, 35.5], [-7.9, 8.37, 34.58], [-3.54, 10.58, 34.4], [5.04, 7.02, 34.4], [2.51, 3.54, 34.37], [-1.08, 3.46, 34.04], [3.25, 5.66, 34.05], [-5.46, 10.01, 33.09], [-3.47, 12.59, 33.18], [1.11, 3.74, 32.54], [-0.75, 1.17, 32.52], [-6.57, 7.46, 31.78], [3.8, 5.36, 31.69], [-2.3, 12.28, 31.3], [-4.81, 8.9, 31.35], [-8.45, 8.68, 31.42], [1.84, 6.67, 31.86], [-6.38, 10.18, 30.33], [-4.08, 13.38, 30.53], [-4.25, 8.22, 47.05], [-6.61, 4.95, 47.05], [-3.1, 4.9, 46.59], [1.4, 6.99, 46.37], [-4.99, 3.72, 46.23], [-2.57, 7.06, 46.23], [-6.13, 7.09, 46.18], [-1.62, 9.17, 46.02], [-0.61, 6.58, 45.1], [1.16, 9.02, 45.1], [-3.58, 7.22, 44.37], [-5.45, 4.61, 44.37], [-1.81, 3.97, 43.73], [-0.96, 8.7, 43.63], [-2.47, 1.79, 43.33], [0.04, 5.28, 43.33], [-3.69, 5.32, 43.0], [-2.93, 10.12, 43.09], [-1.03, 6.84, 42.14], [0.78, 9.36, 42.14], [-4.2, 7.61, 41.47], [-6.0, 5.09, 41.48], [-2.99, 4.83, 40.67], [1.27, 7.09, 40.59], [0.19, 10.54, 40.31], [-2.35, 7.03, 40.32], [-5.96, 6.98, 40.04], [-1.7, 9.24, 39.96], [-0.5, 6.45, 39.16], [1.3, 8.97, 39.15], [-3.65, 7.22, 38.48], [-5.46, 4.7, 38.48], [-1.81, 3.97, 37.68], [-1.0, 8.73, 37.6], [2.62, 8.78, 37.33], [0.08, 5.28, 37.33], [-3.69, 5.33, 37.05], [-2.89, 10.09, 36.97], [-1.03, 6.84, 36.16], [0.78, 9.36, 36.16], [-4.2, 7.61, 35.49], [-6.0, 5.09, 35.5], [-3.04, 4.86, 34.55], [1.31, 7.03, 34.38], [0.16, 10.54, 34.37], [-2.35, 7.04, 34.41], [-5.97, 6.95, 34.06], [-1.63, 9.17, 34.04], [-0.61, 6.34, 33.17], [1.26, 9.07, 33.1], [-3.69, 7.36, 32.54], [-5.55, 4.81, 32.57], [-1.72, 3.85, 31.73], [-1.16, 8.72, 31.69], [2.48, 8.76, 31.35], [0.08, 5.35, 31.3], [-3.49, 5.28, 31.5], [-2.98, 10.17, 31.73], [-1.53, 6.68, 30.53], [0.72, 9.8, 30.34]], "relaxed_positions_A": [[2.46, 6.3, 6.71], [2.22, 3.85, 7.56], [-2.75, 7.2, 7.57], [-0.15, 2.71, 6.98], [-1.07, 6.18, 9.26], [1.46, 6.98, 9.09], [-1.19, 3.55, 9.22], [-5.97, 9.63, 9.3], [0.03, 2.66, 11.39], [-2.34, 7.03, 11.44], [2.51, 3.5, 11.42], [2.56, 6.13, 11.4], [-5.98, 9.63, 13.55], [-1.16, 3.51, 13.57], [1.37, 7.02, 13.57], [-1.1, 6.16, 13.59], [2.6, 6.16, 15.72], [-7.19, 10.53, 15.74], [-2.33, 7.02, 15.74], [0.04, 2.62, 15.76], [-1.12, 6.13, 17.88], [1.37, 7.02, 17.9], [-1.16, 3.51, 17.9], [-5.96, 9.67, 17.92], [0.06, 2.65, 20.05], [-2.33, 7.02, 20.07], [-7.19, 10.53, 20.07], [2.57, 6.13, 20.09], [-5.98, 9.63, 22.21], [-1.16, 3.51, 22.23], [1.37, 7.02, 22.23], [-1.1, 6.16, 22.25], [2.62, 6.13, 24.34], [-7.19, 10.5, 24.39], [-2.33, 7.02, 24.39], [0.03, 2.65, 24.43], [-1.13, 6.17, 26.56], [1.42, 6.94, 26.52], [-1.18, 3.54, 26.59], [-5.93, 9.58, 26.53], [0.02, 2.78, 28.8], [4.8, 7.01, 28.56], [2.55, 3.69, 28.52], [2.25, 6.21, 28.88], [-4.93, 6.3, 6.71], [-5.17, 3.85, 7.56], [4.64, 7.2, 7.57], [-2.48, 9.73, 6.98], [-8.47, 6.18, 9.26], [-5.93, 6.98, 9.09], [-3.52, 10.57, 9.22], [1.42, 9.63, 9.3], [-2.3, 9.68, 11.39], [-0.01, 0.01, 11.44], [0.19, 10.52, 11.42], [-4.84, 6.13, 11.4], [1.41, 9.63, 13.55], [-3.49, 10.53, 13.57], [-6.02, 7.02, 13.57], [-8.49, 6.16, 13.59], [-4.8, 6.16, 15.72], [-4.86, 3.51, 15.74], [-9.72, 7.02, 15.74], [-2.29, 9.63, 15.76], [-3.45, 13.14, 17.88], [-6.02, 7.02, 17.9], [-3.49, 10.53, 17.9], [-3.63, 2.65, 17.92], [-2.26, 9.67, 20.05], [-4.65, 14.04, 20.07], [-4.86, 3.51, 20.07], [-4.82, 6.13, 20.09], [1.41, 9.63, 22.21], [-3.49, 10.53, 22.23], [-6.02, 7.02, 22.23], [-8.49, 6.16, 22.25], [-4.81, 6.17, 24.39], [-4.83, 3.53, 24.4], [0.01, 0.03, 24.39], [-2.25, 9.63, 24.37], [-3.46, 13.17, 26.54], [-5.97, 6.93, 26.66], [-3.5, 10.55, 26.47], [1.46, 9.6, 26.55], [-2.44, 9.87, 28.74], [-2.53, 7.13, 28.58], [0.1, 10.56, 28.55], [-5.05, 6.12, 28.98], [0.61, 4.71, 47.06], [-1.75, 1.44, 47.06], [-7.96, 8.41, 46.6], [-3.46, 10.5, 46.38], [-0.13, 0.21, 46.24], [2.28, 3.56, 46.24], [-1.27, 3.59, 46.19], [3.23, 5.66, 46.03], [-5.47, 10.09, 45.11], [-3.71, 12.54, 45.11], [1.28, 3.71, 44.38], [-0.6, 1.1, 44.38], [-6.67, 7.48, 43.74], [-5.83, 12.21, 43.64], [-7.34, 5.31, 43.34], [-4.82, 8.8, 43.34], [1.17, 1.81, 43.01], [1.92, 6.61, 43.1], [-5.9, 10.35, 42.15], [-4.09, 12.87, 42.15], [0.66, 4.1, 41.48], [-1.15, 1.58, 41.49], [-7.85, 8.34, 40.68], [-3.6, 10.6, 40.6], [5.04, 7.03, 40.32], [2.51, 3.52, 40.33], [-1.1, 3.47, 40.05], [3.16, 5.73, 39.97], [-5.37, 9.96, 39.17], [-3.56, 12.48, 39.16], [1.21, 3.71, 38.49], [-0.61, 1.19, 38.49], [-6.67, 7.48, 37.69], [-5.86, 12.24, 37.61], [-2.25, 12.3, 37.34], [-4.78, 8.79, 37.34], [1.16, 1.83, 37.06], [1.97, 6.58, 36.98], [-5.9, 10.35, 36.17], [-4.09, 12.87, 36.17], [0.66, 4.1, 35.5], [-1.15, 1.58, 35.51], [-7.9, 8.37, 34.57], [-3.54, 10.58, 34.43], [5.03, 7.03, 34.41], [2.51, 3.54, 34.38], [-1.08, 3.48, 34.05], [3.25, 5.66, 34.08], [-5.47, 10.01, 33.09], [-3.45, 12.6, 33.2], [1.13, 3.75, 32.54], [-0.75, 1.15, 32.53], [-6.56, 7.45, 31.78], [3.79, 5.36, 31.71], [-2.3, 12.28, 31.31], [-4.81, 8.91, 31.35], [-8.45, 8.67, 31.44], [1.83, 6.67, 31.87], [-6.37, 10.17, 30.32], [-4.08, 13.37, 30.54], [-4.25, 8.22, 47.06], [-6.61, 4.95, 47.06], [-3.1, 4.9, 46.6], [1.4, 6.99, 46.38], [-4.99, 3.72, 46.24], [-2.58, 7.07, 46.24], [-6.13, 7.09, 46.19], [-1.63, 9.17, 46.03], [-0.61, 6.58, 45.11], [1.15, 9.03, 45.11], [-3.58, 7.22, 44.38], [-5.46, 4.61, 44.38], [-1.81, 3.97, 43.74], [-0.97, 8.7, 43.64], [-2.48, 1.8, 43.34], [0.04, 5.29, 43.34], [-3.69, 5.32, 43.01], [-2.94, 10.12, 43.1], [-1.04, 6.84, 42.15], [0.77, 9.36, 42.15], [-4.2, 7.61, 41.48], [-6.01, 5.09, 41.49], [-2.99, 4.83, 40.68], [1.26, 7.09, 40.6], [0.18, 10.54, 40.32], [-2.35, 7.03, 40.33], [-5.96, 6.98, 40.05], [-1.7, 9.24, 39.97], [-0.51, 6.46, 39.17], [1.3, 8.98, 39.16], [-3.65, 7.22, 38.49], [-5.47, 4.7, 38.49], [-1.81, 3.97, 37.69], [-1.0, 8.73, 37.61], [2.61, 8.79, 37.34], [0.08, 5.28, 37.34], [-3.7, 5.33, 37.06], [-2.89, 10.09, 36.98], [-1.04, 6.84, 36.17], [0.77, 9.36, 36.17], [-4.2, 7.61, 35.5], [-6.01, 5.09, 35.51], [-3.04, 4.86, 34.54], [1.31, 7.03, 34.41], [0.16, 10.54, 34.39], [-2.35, 7.05, 34.42], [-5.98, 6.94, 34.06], [-1.63, 9.17, 34.07], [-0.63, 6.32, 33.19], [1.26, 9.08, 33.11], [-3.67, 7.37, 32.55], [-5.55, 4.78, 32.57], [-1.7, 3.84, 31.74], [-1.16, 8.72, 31.72], [2.48, 8.76, 31.36], [0.09, 5.35, 31.31], [-3.48, 5.28, 31.52], [-2.99, 10.17, 31.74], [-1.52, 6.68, 30.54], [0.73, 9.8, 30.33]], "largest_force_eV_per_A": 0.048}, "notes_on_the_results": {"warnings": ["r²SCAN inverts CdSnAs₂'s bands, at least with spin–orbit coupling, so its shifts are those of its p and s levels at Γ, which were told apart once beforehand. Its edges are less sure for that."]}, "run_times": ["structure search with the learned potential PET-MAD and D3 (208 atoms): 424 s on 16 vCPUs (AMD EPYC).", "r²SCAN+rVV10 potentials and edges of a bulk crystal in our DFT code, 2 runs (8 to 20 atoms): 7 to 8 s each on 16 vCPUs (AMD EPYC).", "HSE06 band edges of a bulk crystal in our DFT code (8 atoms): 13 s on 16 vCPUs (AMD EPYC).", "HSE06 band edges of a bulk crystal in our DFT code (20 atoms): 29 s on 60 vCPUs (AMD EPYC).", "r²SCAN+rVV10 relaxation of a slab in our DFT code, 3 runs (88 to 208 atoms): 148 to 889 s each on 16 vCPUs (Intel Xeon).", "r²SCAN+rVV10 single point of a slab in our DFT code, 3 runs (88 to 208 atoms): 159 to 1,155 s each on 16 vCPUs (Intel Xeon)."]}